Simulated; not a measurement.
{"formula": "Lu2Ti2O7", "space_group": "P2_1", "property": "band gap", "method": {"name": "HSE06, without phonons or spin–orbit coupling, but for the values that name the coupling", "program": "dft"}, "notes": ["Coordinates of k are in the reciprocal axes of the conventional cell."], "values": {"band_gap_eV": 4.72, "gap_type": "direct", "valence_top_at": "Γ", "conduction_bottom_at": "Γ", "least_direct_gap_eV": 4.72, "band_gap_with_spin_orbit_eV": 4.65}, "structure": {"cell": {"a": 7.392, "b": 5.227, "c": 13.035, "beta": 98.32}, "sites": [["Lu", "2a", 0.14, 0, 0.0604], ["Lu", "2a", 0.2359, 0.582, 0.4285], ["Lu", "2a", 0.2862, 0.1123, 0.636], ["Lu", "2a", 0.3568, 0.5786, 0.8876], ["Ti", "2a", 0.0293, 0.5888, 0.6227], ["Ti", "2a", 0.0708, 0.0749, 0.821], ["Ti", "2a", 0.4087, 0.5637, 0.1715], ["Ti", "2a", 0.4681, 0.0887, 0.3721], ["O", "2a", 0.0032, 0.9277, 0.6781], ["O", "2a", 0.0645, 0.3115, 0.5257], ["O", "2a", 0.0718, 0.7919, 0.9088], ["O", "2a", 0.1311, 0.4041, 0.7338], ["O", "2a", 0.1455, 0.2918, 0.932], ["O", "2a", 0.171, 0.6936, 0.1805], ["O", "2a", 0.221, 0.9949, 0.3815], ["O", "2a", 0.2725, 0.7125, 0.5907], ["O", "2a", 0.3263, 0.9697, 0.8038], ["O", "2a", 0.3618, 0.2553, 0.1189], ["O", "2a", 0.4153, 0.7675, 0.0505], ["O", "2a", 0.4177, 0.4299, 0.3234], ["O", "2a", 0.4501, 0.3154, 0.5282], ["O", "2a", 0.4834, 0.4018, 0.7377]], "relaxed_in": "r²SCAN", "starting_structure": "a guess, made by putting other elements into another crystal's structure, and relaxing or resizing it with learned potentials"}, "ground_state": {"method": "r²SCAN", "program": "dft", "energy_above_hull_meV_per_atom": 0, "band_gap_eV": 3.45, "magnetic_order": "none"}, "notes_on_the_results": {"notes": ["The conduction bands are as low at the zone-boundary point k = (0, 0, 0.5), to within 0.01 eV.", "The gap with spin–orbit coupling is HSE06's, less the 0.07 eV that the coupling takes from the gap in r²SCAN on this structure."], "on_the_method": {"known_error": "In our tests on 35 oxides of early transition metals to which it gave over 4 eV, HSE06's gap was always wider than the measured one, mostly an edge of absorption, by 1.0 eV on average."}}, "run_times": {"this_property": ["HSE06 single point with band energies (44 atoms, 12 k-points, bands at 6 k-points): 74 s on 16 vCPUs (AMD EPYC).", "r²SCAN+SOC single point with band energies (44 atoms, 18 k-points, with a search for the band edges over many further k-points): 5.5 min on 16 vCPUs (AMD EPYC).", "Together these used 1.8 vCPU-hours.", "Of these, the runs added for a study of the band edges with spin–orbit coupling (methods run: r²SCAN+SOC) used 87 vCPU-minutes.", "A calculation may also rest on runs that weren't added for it."]}}